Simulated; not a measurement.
{"property": "segregation of a dopant, solute or vacancy to a planar fault", "host": "Mo", "host_structure": "bcc", "fault": "top of the slip by 1/2[1 1 -1] on (1 1 2)", "guest": "Ru on a site of Mo", "series": ["Guests on sites of Mo at the top of the slip by 1/2[1 1 -1] on (1 1 2) in bcc Mo"], "definition": "A segregation energy is that of the cell with the guest at a site, less that with it at the reference, 11.0 Å from the fault's middle. A negative one means that the fault binds the guest. The crystal has slipped by 0.43 of the vector, where its energy is highest, so a negative one lowers the barrier to slip.", "method": "r²SCAN, with plane waves and PAW, in a fixed periodic cell of 102 sites, in which the faults lie 22 Å apart and the guest 8.9 Å from its images. The learned potential PET-MAD, which knows no charge, relaxed 15 starts, with the guest or its neighbours pushed off each site. r²SCAN relaxed every atom, from each ideal site, keeping each start's symmetry, with each atomic plane's centre held sideways. The plane waves faded out smoothly about a cutoff of 450 eV, with Gaussian smearing of 0.2 eV, and energies are taken to zero width. It was relaxed on 4×4×1 k-points, and its energy is on 7×7×2. The DFT code's search for lower electronic states ran on each final structure, on the coarser mesh, and included magnetic ones. PBEsol and RPBE repeated the main sites as single points on r²SCAN's structures, at 360 and 360 eV. The structures were scaled by 0.993 for PBEsol and 1.008 for RPBE, which brings the pure host to that functional's own volume. There is no spin–orbit coupling, and no vibration or temperature. Neighbours are listed out to 3.33 Å, or to 1.22 times the nearest one's distance if that is more.", "known_errors": "These segregation energies haven't been checked against measurements. Wider or longer cells, or denser k-meshes, moved the energies of ten substitutional solutes in nonmagnetic elemental metals by 0.005 eV (5%) on average, and at most by 0.02. Larger cells weren't tried in compounds. A search with three times the starts and no symmetry changed one of 13 cases drawn at random, none of them an interstitial, by over 0.01 eV. That was Ni in TiN, by 0.06, which can leave its site in several directions. A metal's expansion is an estimate, corrected by the finer mesh's stress and a guessed stiffness, and can differ by 0.05 Å from its relaxed structure's.", "segregation_energy_on_the_site_nearest_the_fault's_middle_eV": {"r2SCAN": -0.683, "PBEsol": -0.673, "RPBE": -0.652}, "agreement": "The methods agree on the sign. They span 0.031, or 5% of their mean size.", "sites": [{"height_ang": -0.75, "segregation_energy_eV": {"r2SCAN": -0.683, "PBEsol": -0.673, "RPBE": -0.652}, "r2SCAN": {"without_the_guest": {"neighbours_ang": "2 Mo at 2.701, 3 Mo at 2.724, 2 Mo at 2.729, 1 Mo at 2.857, 3 Mo at 3.147", "bader_charge_e": -0.03}, "neighbours_ang": "1 Mo at 2.609, 1 Mo at 2.620, 2 Mo at 2.683, 2 Mo at 2.703, 1 Mo at 2.805, 1 Mo at 2.880, 2 Mo at 3.066, 1 Mo at 3.088", "move_off_the_site_ang": 0.12, "bader_charge_e": -0.84, "segregation_on_the_coarser_mesh_eV": -0.695}}, {"height_ang": -2.03, "segregation_energy_eV": {"r2SCAN": -0.421, "PBEsol": -0.403, "RPBE": -0.394}, "r2SCAN": {"without_the_guest": {"neighbours_ang": "1 Mo at 2.715, 4 Mo at 2.727, 2 Mo at 2.730, 1 Mo at 2.857, 1 Mo at 3.139, 4 Mo at 3.150", "bader_charge_e": 0.02}, "neighbours_ang": "1 Mo at 2.671, 3 Mo at 2.715, 1 Mo at 2.751, 2 Mo at 2.776, 1 Mo at 2.833, 1 Mo at 3.082, 2 Mo at 3.103, 2 Mo at 3.135", "move_off_the_site_ang": 0.06, "bader_charge_e": -0.83, "segregation_on_the_coarser_mesh_eV": -0.423}}, {"height_ang": -3.32, "segregation_energy_eV": {"r2SCAN": -0.137}, "r2SCAN": {"without_the_guest": {"neighbours_ang": "1 Mo at 2.715, 3 Mo at 2.722, 4 Mo at 2.730, 1 Mo at 3.139, 3 Mo at 3.145, 2 Mo at 3.152", "bader_charge_e": 0.01}, "neighbours_ang": "4 Mo at 2.735, 2 Mo at 2.739, 1 Mo at 2.744, 1 Mo at 2.749, 1 Mo at 3.104, 1 Mo at 3.110, 4 Mo at 3.120", "move_off_the_site_ang": 0.01, "bader_charge_e": -0.84, "segregation_on_the_coarser_mesh_eV": -0.129}}, {"height_ang": -9.74, "segregation_energy_eV": {"r2SCAN": 0.013}, "r2SCAN": {"without_the_guest": {"neighbours_ang": "7 Mo at 2.728, 1 Mo at 2.732, 5 Mo at 3.150, 1 Mo at 3.154", "bader_charge_e": 0.0}, "neighbours_ang": "4 Mo at 2.742, 4 Mo at 2.745, 1 Mo at 3.113, 5 Mo at 3.122", "move_off_the_site_ang": 0.0, "bader_charge_e": -0.86, "segregation_on_the_coarser_mesh_eV": 0.005}}, {"height_ang": -11.03, "role": "the reference", "stands_at_eV": 0.0, "r2SCAN": {"without_the_guest": {"neighbours_ang": "8 Mo at 2.729, 6 Mo at 3.150", "bader_charge_e": 0.0}, "neighbours_ang": "8 Mo at 2.744, 2 Mo at 3.117, 4 Mo at 3.122", "move_off_the_site_ang": 0.0, "bader_charge_e": -0.86}}], "relaxation_volume_at_the_reference_from_the_cell's_pressure_r2SCAN_ang3": -1.8, "clean_fault_r2SCAN": {"energy_mJ_per_m2": 1591, "expansion_along_the_normal_ang": 0.18, "volume_for_each_site_ang3": 15.77}, "perfect_crystal_r2SCAN": {"space_group": "Im-3m (229)", "unstrained_cell_to_which_the_indices_refer": {"a_ang": 3.151, "b_ang": 3.151, "c_ang": 3.151, "alpha": 90.0, "beta": 90.0, "gamma": 90.0}, "bulk_modulus_at_fixed_shape_and_sites_GPa": 272}, "structures_r2SCAN": {"about": "The atoms are those nearest the guest, in Å from it, with z along the fault's normal.", "cell_ang": [[0.0, -8.912, 0.0], [8.186, 4.456, 0.0], [0.646, -2.228, 22.051]], "at_a_height_of_-0.75_ang": ["Ru 0.000 0.000 0.000", "Mo 2.606 -0.003 0.119", "Mo 0.841 -0.001 -2.481", "Mo -0.352 2.155 1.558", "Mo -0.353 -2.158 1.557", "Mo -0.974 2.237 -1.162", "Mo -0.970 -2.238 -1.165", "Mo -2.802 -0.004 0.119", "Mo 0.586 -0.001 2.819", "Mo 1.749 2.222 -1.181", "Mo 1.748 -2.225 -1.181", "Mo -1.872 -0.001 -2.455", "Mo -2.159 0.000 2.911", "Mo 2.406 -2.254 1.608", "Mo 2.413 2.250 1.607", "Mo -3.043 -2.213 1.597", "Mo -3.045 2.212 1.593", "Mo 3.565 -0.002 -2.460", "Mo -0.065 2.225 -3.736", "Mo -0.066 -2.228 -3.736", "Mo 3.307 -0.001 2.863", "Mo -0.072 -4.457 0.117", "Mo -3.700 2.233 -1.177", "Mo -3.701 -2.236 -1.176", "Mo -1.233 2.220 4.147", "Mo -1.233 -2.224 4.148", "Mo 1.485 2.224 4.147", "Mo 1.485 -2.225 4.149"], "at_the_reference": ["Ru 0.000 0.000 0.000", "Mo 0.913 0.000 -2.586", "Mo -0.913 0.000 2.586", "Mo 0.908 2.243 1.292", "Mo -0.908 -2.243 -1.292", "Mo 0.908 -2.244 1.292", "Mo 2.744 0.000 -0.001", "Mo -0.908 2.244 -1.292", "Mo -2.744 0.000 0.001", "Mo 1.802 0.000 2.543", "Mo -1.802 0.000 -2.543", "Mo 1.808 -2.205 -1.271", "Mo -1.808 2.205 1.271", "Mo 1.808 2.205 -1.271", "Mo -1.808 -2.205 1.271", "Mo 3.629 -2.225 1.282", "Mo -3.629 2.225 -1.282", "Mo 3.629 2.225 1.283", "Mo -3.629 -2.225 -1.283", "Mo 0.000 -2.225 -3.852", "Mo -3.635 0.000 2.566", "Mo 3.635 0.000 -2.566", "Mo 0.000 2.225 3.852", "Mo 0.000 2.225 -3.852", "Mo 0.000 -2.225 3.852", "Mo 0.000 -4.456 0.000"]}, "run_times": ["r²SCAN relaxation of the perfect crystal, in the DFT code (1 atoms): 13 s on 8 vCPUs (AMD EPYC).", "r²SCAN single points of the perfect crystal, in the DFT code, in which at least one calculation stopped for want of memory (17 atoms): 650 s on 8 vCPUs (AMD EPYC).", "r²SCAN relaxations and single points along a slip, in the DFT code, 2 runs (17 atoms): 301 to 2,166 s each on 16 vCPUs (AMD EPYC).", "a search of a guest's sites and forms on the learned potential PET-MAD (102 atoms): 31 s on 16 vCPUs (AMD EPYC).", "r²SCAN runs of the wide cell without a guest, in the DFT code, 2 runs (102 atoms): 276 to 820 s each on 16 vCPUs (AMD EPYC, Intel Xeon).", "r²SCAN relaxation and single point of a guest at one site, in the DFT code, 5 runs (102 atoms): 1,409 to 3,300 s each on 16 vCPUs (AMD EPYC, Intel Xeon).", "PBEsol search for the perfect crystal's volume, in the DFT code (1 atoms): 5 s on 8 vCPUs (AMD EPYC).", "PBEsol single points on r²SCAN's structures, in the DFT code, 3 runs (102 atoms): 699 to 1,112 s each on 16 vCPUs (AMD EPYC 9755, Intel Xeon 6975P-C).", "RPBE search for the perfect crystal's volume, in the DFT code (1 atoms): 6 s on 8 vCPUs (AMD EPYC).", "RPBE single points on r²SCAN's structures, in the DFT code, 3 runs (102 atoms): 923 to 972 s each on 16 vCPUs (AMD EPYC 9755, Intel Xeon 6975P-C)."]}